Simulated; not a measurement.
{"formula": "Tl2CaOsO6", "space_group": "C2/m", "property": "orbital make-up of the electronic states", "method": {"name": "r²SCAN, with Löwdin's projections of the states", "program": "our DFT code", "known_error": "In our tests on 61 crystals, our DFT code and VASP agreed within 0.05 eV on a centre and 1 point on a share nine times in ten, but another choice of orbitals often changes a share by 10 to 60% of itself, and typically moves a centre by 0.1 eV, or by 0.3 for an early metal's d and 0.7 for a metal's p."}, "notes": ["Our DFT code projects the states on free atoms' orbitals, made orthogonal by Löwdin's method, and our own script averages over energy, so counts and shares are approximate.", "A shell's centre is the mean energy of the middle 80% of its filled states, over all its element's atoms, and its marks are the means around their 10% and 90% points. Its count includes its share of the bonds, so a formally empty shell has one too.", "What a shell has below the lowest energy that is counted, as in the 2s bands of N, O and F, is left out, so its count can be short.", "Energies are from the valence-band top, and states are counted down to −12 eV, or −17 for Tl 6s. A shell may have gaps between its marks, so its centre is a mean and needn't be a level. Weight in a distant band can pull a mark far out, and the centre too.", "The shares of the highest filled and the lowest empty state are means over any states that are degenerate with them. Those within 0.3 eV can differ, since a flatter band nearby can outweigh that state.", "The rest of the states lies in shells that aren't named, such as most elements' outer s, or in no orbital, as between the atoms. Most metals' empty p shells aren't projected on, so their neighbours' counts and shares take in part of that weight.", "The empty d shell of Ca is projected on for the shares, and not for the counts.", "The d shell of Ca is wide enough to take in part of the neighbours' states, so its weight in the filled states can be too high.", "These states are calculated without spin–orbit coupling, which would split Os 5d and Tl 6p, and could mix or swap the make-up of the band edges."], "caution": "The crystal's structure or ground state is in some doubt; see the notes after the results.", "structure": {"cell": {"a": 10.207, "b": 5.888, "c": 5.919, "beta": 125.35}, "sites": [["Tl", "4i", 0.25, 0, 0.7488], ["Ca", "2a", 0, 0, 0], ["Os", "2d", 0, 0.5, 0.5], ["O", "4i", 0.2784, 0, 0.2471], ["O", "8j", 0.0161, 0.2772, 0.2955]], "relaxed_in": "r²SCAN", "starting_structure": "a guess, made by putting other elements into another crystal's structure, and relaxing or resizing it with learned potentials"}, "values": {"filled_shells": {"Tl 6s": {"electrons_per_atom": 1.8, "centre_eV": -3.39, "lower_mark_eV": -6.4, "upper_mark_eV": -0.7}, "Tl 6p": {"electrons_per_atom": 0.5, "centre_eV": -3.36, "lower_mark_eV": -6.5, "upper_mark_eV": -1.5}, "Os 5d": {"electrons_per_atom": 4.6, "centre_eV": -6.28, "lower_mark_eV": -6.8, "upper_mark_eV": -3.6}, "O 2p": {"electrons_per_atom": 4.8, "centre_eV": -3.04, "lower_mark_eV": -6.5, "upper_mark_eV": -1.1}}, "shares_within_0.3_eV_of_the_valence_band_top_percent": {"O 2p": 60, "Tl 6s": 36, "Os 5d": 2, "Tl 6p": 1, "the rest": 1}, "shares_within_0.3_eV_of_the_conduction_band_bottom_percent": {"Os 5d": 48, "O 2p": 29, "Tl 6p": 15, "Ca 3d": 7, "Tl 6s": 1, "the rest": 1}, "shares_of_the_highest_filled_state_percent": {"O 2p": 61, "Tl 6s": 38, "the rest": 1}, "shares_of_the_lowest_empty_state_percent": {"Os 5d": 50, "O 2p": 24, "Tl 6p": 17, "Ca 3d": 8}}, "ground_state": {"method": "r²SCAN", "program": "our DFT code", "energy_above_hull_meV_per_atom": 0, "magnetic_order": "none"}, "notes_on_the_results": {"notes": ["The remaining notes are on the crystal's structure and ground state.", "In r²SCAN, a gap as narrow as this crystal's is often half the real one, or less."]}, "run_times": {"this_property": ["Our DFT code, r²SCAN single point with density of states, 2 runs (10 atoms, 9×9×9 k-mesh, 13×13×13 k-mesh for the density of states): 52 to 79 s each on 16 vCPUs (Intel Xeon).", "Of these, the runs added for the analysis of the shells (methods run: r²SCAN) used 14 vCPU-minutes.", "Of these, the runs added for the analysis of the band edges (methods run: r²SCAN) used 21 vCPU-minutes.", "A calculation may also rest on runs that weren't added for it."]}}